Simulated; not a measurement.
{"material": "amorphous Si₉₂Sc₈ oxide", "family": "silicate, aluminate and oxynitride glasses", "design": {"Al": 0, "Mg": 0, "Sr": 0, "La": 0, "Y": 0, "Sc": 8, "Ta": 0, "Ti": 0, "nitrogen": 0}, "nominal_atomic_percent": {"Si": 31.08, "Sc": 2.7, "O": 66.22}, "method": "One small cell of this glass, which a learned potential quenched from the melt. r²SCAN in the DFT code relaxed the atoms without spin, in a cell whose volume the potential had set, and HSE06 was run on the result. A gap lies between a cell's highest filled and lowest empty levels at Γ, so tail and defect states count. The formation energy is from the elements' crystals and O₂ and N₂ molecules, with no correction. The quench is many orders of magnitude faster than any real melt's, and the glass has no hydrogen or pores, so a deposited film may be denser or lighter. This composition may crystallise or unmix when it is really melted.", "check_against_measurements": "None of these values has been checked against measurements.", "atoms_in_the_cell": {"O": 53, "Sc": 2, "Si": 25}, "shows_crystalline_order": false, "formation_energy_ev_per_atom": -2.936, "r2scan_gap_ev": 4.955, "hse06_gap_ev": 6.347, "relaxation": {"converged": true, "steps": 6, "energy_change_ev": -0.07, "largest_force_left_ev_per_angstrom": 0.037}, "structure_from_the_learned_potential": {"cubic_cell_side_angstrom": 10.649, "positions_angstrom": {"O": [[6.945, 6.762, 10.065], [6.506, 9.515, 5.331], [2.905, 2.564, 9.287], [5.314, 1.448, 3.268], [7.739, 4.298, 5.783], [5.575, 8.412, 0.987], [6.118, 5.168, 3.861], [5.24, 4.504, 6.323], [2.993, 7.869, 0.51], [0.239, 4.138, 10.305], [3.856, 1.645, 1.145], [0.42, 1.61, 9.486], [6.441, 2.522, 7.381], [0.318, 4.562, 7.744], [7.898, 0.47, 2.96], [2.665, 2.048, 3.669], [7.767, 1.796, 9.467], [8.376, 8.698, 0.499], [7.327, 6.815, 1.998], [2.768, 0.239, 9.709], [8.246, 7.545, 4.316], [4.27, 3.788, 2.6], [5.127, 8.571, 7.577], [9.883, 7.265, 2.108], [10.06, 9.87, 2.152], [1.276, 6.391, 9.538], [6.788, 2.16, 1.248], [9.353, 2.361, 0.763], [7.03, 5.011, 8.176], [1.406, 4.902, 3.04], [7.487, 2.893, 3.653], [1.197, 2.388, 1.322], [9.307, 5.916, 9.258], [0.484, 8.554, 0.039], [2.691, 4.038, 6.639], [1.741, 1.016, 7.225], [3.279, 8.496, 5.786], [3.807, 8.804, 2.994], [6.69, 10.622, 7.856], [1.833, 7.478, 3.82], [10.445, 1.272, 3.801], [9.203, 9.868, 4.783], [7.672, 4.247, 10.569], [4.346, 6.383, 2.219], [1.057, 5.712, 5.559], [3.551, 5.519, 4.585], [7.908, 8.455, 6.872], [1.858, 10.084, 4.384], [3.65, 6.409, 7.201], [5.24, 1.358, 9.545], [2.574, 8.357, 8.566], [0.651, 3.101, 5.377], [8.759, 5.18, 3.468]], "Sc": [[1.456, 1.112, 5.253], [0.849, 2.985, 3.113]], "Si": [[7.766, 5.486, 9.516], [6.501, 1.401, 8.547], [1.841, 7.855, 9.994], [7.527, 4.39, 4.185], [0.19, 2.6, 0.118], [0.158, 5.281, 9.198], [3.767, 1.473, 10.203], [4.65, 5.196, 3.234], [6.46, 9.291, 6.993], [4.156, 7.918, 1.659], [3.959, 2.173, 2.683], [3.599, 8.036, 7.319], [7.883, 2.659, 0.184], [1.812, 5.93, 4.151], [7.045, 7.743, 0.699], [9.91, 8.613, 1.139], [9.435, 0.082, 3.392], [8.611, 6.722, 2.968], [3.798, 5.126, 6.281], [2.734, 8.776, 4.255], [6.857, 1.69, 2.799], [8.037, 8.836, 5.252], [1.083, 4.278, 6.368], [1.873, 1.321, 8.785], [6.651, 4.06, 6.954]]}}, "structure_relaxed_by_dft": {"cubic_cell_side_angstrom": 10.649, "positions_angstrom": {"O": [[6.941, 6.755, 10.029], [6.497, 9.591, 5.341], [2.846, 2.583, 9.31], [5.329, 1.436, 3.256], [7.743, 4.269, 5.786], [5.584, 8.38, 0.982], [6.127, 5.188, 3.877], [5.252, 4.512, 6.323], [3.001, 7.842, 0.513], [0.209, 4.125, 10.313], [3.846, 1.67, 1.136], [0.395, 1.6, 9.481], [6.408, 2.494, 7.341], [0.335, 4.532, 7.754], [7.911, 0.483, 2.956], [2.681, 2.034, 3.657], [7.747, 1.853, 9.438], [8.383, 8.658, 0.509], [7.34, 6.76, 1.959], [2.753, 0.261, 9.708], [8.131, 7.58, 4.287], [4.295, 3.779, 2.628], [5.119, 8.6, 7.567], [9.876, 7.292, 2.168], [10.063, 9.885, 2.134], [1.295, 6.362, 9.539], [6.787, 2.159, 1.23], [9.346, 2.332, 0.762], [7.056, 4.957, 8.185], [1.426, 4.895, 3.052], [7.501, 2.917, 3.612], [1.184, 2.381, 1.322], [9.321, 5.922, 9.243], [0.495, 8.524, 0.056], [2.708, 4.037, 6.664], [1.741, 1.03, 7.226], [3.275, 8.495, 5.784], [3.812, 8.81, 2.987], [6.689, 10.624, 7.881], [1.837, 7.475, 3.812], [10.447, 1.273, 3.803], [9.2, 9.847, 4.76], [7.717, 4.264, 10.594], [4.351, 6.375, 2.233], [1.102, 5.725, 5.586], [3.556, 5.517, 4.599], [7.886, 8.471, 6.853], [1.869, 10.09, 4.382], [3.689, 6.42, 7.212], [5.202, 1.406, 9.521], [2.572, 8.349, 8.567], [0.667, 3.109, 5.375], [8.757, 5.209, 3.51]], "Sc": [[1.437, 1.105, 5.269], [0.881, 2.975, 3.119]], "Si": [[7.788, 5.475, 9.516], [6.479, 1.416, 8.546], [1.848, 7.827, 9.995], [7.523, 4.396, 4.194], [0.18, 2.576, 0.117], [0.16, 5.261, 9.2], [3.738, 1.502, 10.19], [4.65, 5.192, 3.256], [6.45, 9.316, 6.985], [4.161, 7.903, 1.665], [3.976, 2.167, 2.675], [3.602, 8.041, 7.314], [7.889, 2.667, 0.173], [1.819, 5.928, 4.157], [7.05, 7.708, 0.683], [9.915, 8.603, 1.153], [9.446, 0.083, 3.386], [8.583, 6.738, 2.982], [3.809, 5.128, 6.298], [2.73, 8.779, 4.251], [6.864, 1.694, 2.778], [8.001, 8.868, 5.241], [1.108, 4.279, 6.371], [1.845, 1.331, 8.788], [6.653, 4.033, 6.953]]}}, "run_times": ["a learned potential's quench at 7 K/ps in LAMMPS, 4 melts to a run, 4 runs (400 to 402 atoms): 3,838 to 4,207 s each on 4 vCPUs (AMD EPYC).", "a learned potential's quench of 6 small cells in LAMMPS (80 atoms): 182 s on 4 vCPUs (AMD EPYC).", "r²SCAN relaxation, 6 runs (80 atoms): 24 to 54 s each on 16 vCPUs (AMD EPYC, Intel Xeon).", "r²SCAN single point, 6 runs (80 atoms): 5 to 13 s each on 16 vCPUs (AMD EPYC, Intel Xeon).", "HSE06 single point, 6 runs (80 atoms): 11 to 41 s each on 16 vCPUs (AMD EPYC, Intel Xeon)."]}